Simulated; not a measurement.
{"property": "how strain changes a point defect's energies", "host": "silicon", "formula": "Si", "defect": "Bi on a site of Si paired with an interstitial C", "symbol": "Bi_Si–C_i", "method": "Plane-wave PAW DFT, in a supercell of 256 sites with one k-point away from Γ, Gaussian smearing of 0.01 eV and no symmetry, at 0 K and without vibrations, dispersion or spin–orbit coupling. Each charge starts from its own lowest site, structure and spin, which a search of many sites, rebonded shapes and random moves had found in r²SCAN and HSE06, without strain and with an older build. Other low shapes or spins were tried again here, and any that came lower was taken. HSE06 relaxed the atoms to 0.005 eV/Å without strain, and to 0.01 at each strain of the series. DD-r²SCAN and r²SCAN each moved the atoms again, without strain. Each method has its own lattice and elastic constants, and its cutoff's middle is 390 eV in HSE06, 450 eV in DD-r²SCAN and 450 eV in r²SCAN. DD-r²SCAN is a dielectric-dependent global hybrid on r²SCAN, whose 8.5% of exact exchange is the inverse of r²SCAN's optical permittivity. G₀W₀ gives only the slope of the host's gap, on r²SCAN's orbitals and lattice and among 6×6×6 k-points, and warned that its gap or screening isn't converged. Each relaxed cell was searched for lower electronic states. A strained one starts from the unstrained structure and magnetic order, so another form may come lower under strain. Dipoles come from the stress less the perfect supercell's, averaged over the defect's own symmetry. Charged formation energies have Kumagai and Oba's correction, with r²SCAN's static permittivity and its slope in the strain. Their dipoles take the band edge's own slope, in place of the program's estimated offset.", "known_error": "Against measurements, and as a share of their mean size, HSE06 missed the volumes of 12 dopants in Si, Ge, GaAs and diamond by 20% on average, the pressure shifts of 16 levels in Si, Ge, GaAs and InP by 19%, and the traceless dipoles of 6 defects in Si and diamond by 26%, with every clear sign right. Most of those levels' shifts are largely the band's own. No other host was checked, and so no oxide or nitride.", "definitions": "Strain and stress are positive in tension. The conventional cell's a lies along x and its b in the plane of x and y, and tensors are listed as xx, yy, zz, yz, xz and xy. The elastic dipole is minus the formation energy's slope in the strain, with the atoms' chemical potentials fixed. The relaxation volume is that energy's slope in the pressure, where 1 Å³ is 6.24 meV/GPa. It's the crystal's change of volume at a fixed number of sites. An atom's listed neighbours are only its nearest, and may leave out bonds that are over about a tenth longer. A charged defect's values depend on where its electrons go, and have the Fermi level tied to the valence band's top unless they name the conduction band. Where a strain splits either edge, dipoles and slopes take its mean, while the series takes the highest valence state and the lowest conduction one. Under biaxial strain the crystal is a film on the named plane with a free face, and under uniaxial stress a bar along the named direction with free sides, both by linear elasticity. Slopes are for the printed orientation under each equivalent plane or direction. The series takes at each sign the one that lowers the energy most, as if the defect could turn.", "notes": ["By the search it can also take the charge -1 and 0, at which it wasn't strained."], "host_crystal": {"space_group": "Fd-3m", "a_b_c_Å": {"HSE06": [5.439, 5.439, 5.439], "DD-r²SCAN": [5.438, 5.438, 5.438], "r²SCAN": [5.444, 5.444, 5.444]}, "volume_per_atom_Å3": {"HSE06": 20.11, "DD-r²SCAN": 20.1, "r²SCAN": 20.17}, "bulk_modulus_GPa": {"HSE06": 98, "DD-r²SCAN": 99, "r²SCAN": 97}, "elastic_constants_in_HSE06_GPa": {"C11": 169, "C12": 63, "C44": 81}, "band_gap_eV": {"HSE06": 1.14, "DD-r²SCAN": 1.13, "r²SCAN": 0.77}, "gap_under_pressure_meV_per_GPa": {"HSE06": -17.8, "DD-r²SCAN": -17.0, "r²SCAN": -17.7, "G₀W₀": -15.4}, "dipole_to_add_per_unit_charge_for_the_conduction_band_in_HSE06_eV": [-1.7, -1.7, -1.7, 0.0, 0.0, 0.0]}, "states": [{"charge": 1, "net_spin_μB": 0, "structure_in_HSE06": {"point_group_within_0.04_Å": "m", "in_words": "One C lies between the sites, with 3 Si at 1.73 to 1.81 Å. One Bi has 4 Si at 2.63 to 2.76 Å, and lies 0.28 Å from a site of Si, which in the perfect crystal has 4 neighbours at a mean 2.35 Å. One Si has 1 C at 1.73 Å and 2 Si at 2.29 Å, and lies 0.61 Å from a site of Si, which in the perfect crystal has 4 neighbours at a mean 2.35 Å. The host's other largest moves are Si by 0.66 Å.", "nearest_atoms_Å": ["Si -0.79 0.79 0.79", "C -0.92 0.92 -0.93", "Bi 1.70 -1.70 0.14", "Si 0.22 -0.22 -1.65", "Si -2.15 2.14 -1.44", "Si 0.66 2.27 1.77", "Si -2.27 -0.66 1.77", "Si 0.39 -3.38 1.69", "Si 3.38 -0.39 1.69", "Si 3.31 -3.31 -1.30"]}, "elastic_dipole_eV": {"HSE06": [10.0, 10.0, 24.5, -2.0, 2.0, 3.7], "DD-r²SCAN": [10.2, 10.2, 25.0, -2.0, 2.0, 3.7], "r²SCAN": [10.1, 10.1, 24.7, -2.1, 2.1, 3.7]}, "relaxation_volume_Å3": {"HSE06": 24.2, "DD-r²SCAN": 24.5, "r²SCAN": 24.8}, "relaxation_volume_with_the_Fermi_level_at_the_conduction_band_Å3": {"HSE06": 21.4, "DD-r²SCAN": 21.8, "r²SCAN": 22.0}, "slopes_of_the_formation_energy": {"meV_per_%_of_biaxial_strain": {"(0 0 1)": {"HSE06": -18, "DD-r²SCAN": -20, "r²SCAN": -21}, "(0 1 0), (1 0 0)": {"HSE06": -271, "DD-r²SCAN": -277, "r²SCAN": -274}}, "meV_per_%_of_strain_under_uniaxial_stress": {"[1 1 0]": {"HSE06": -48, "DD-r²SCAN": -49, "r²SCAN": -49}, "[1 -1 0]": {"HSE06": 31, "DD-r²SCAN": 30, "r²SCAN": 30}, "[1 0 -1], [0 1 1]": {"HSE06": -106, "DD-r²SCAN": -108, "r²SCAN": -106}, "[1 0 1], [0 1 -1]": {"HSE06": -147, "DD-r²SCAN": -151, "r²SCAN": -151}}}}], "agreement_of_the_methods": "Each of the defect's volumes and slopes has 3 methods. Of the 8 that aren't close to zero, they agree on every sign, and their range is a median 3% of the largest size.", "series_in_HSE06": {"hydrostatic_pressure": {"volume_change_%": [-1.5, 0.0, 1.5], "pressure_GPa": [1.52, 0.0, -1.42], "band_gap_eV": [1.109, 1.136, 1.162], "charge_+1": {"change_in_formation_energy_meV": [225, 0, -219], "the_same_at_the_conduction_band_meV": [198, 0, -193], "mean_distance_from_C_to_its_3_nearest_Si_Å": [1.765, 1.769, 1.773], "mean_distance_from_Bi_to_its_4_nearest_Si_Å": [2.663, 2.677, 2.691]}}, "biaxial_strain_on_(0 0 1)_unless_another_is_named": {"strain_%": [-2.0, -1.0, 0.0, 1.0, 2.0], "stress_GPa": [-3.92, -1.9, 0.0, 1.8, 3.49], "volume_change_per_unit_strain": 1.26, "band_gap_eV": [0.89, 1.015, 1.136, 0.965, 0.799], "rise_of_the_valence_top_beyond_its_mean_slope_meV": [97, 46, 0, 86, 169], "what_spin–orbit_coupling_would_add_to_that_rise_meV": [0, 0, 0, -14, -16], "charge_+1": {"plane": ["(0 0 1)", "(0 0 1)", null, "(0 1 0)", "(0 1 0)"], "change_in_formation_energy_meV": [115, 59, 0, -202, -427], "the_same_at_the_conduction_band_meV": [-131, -62, 0, -373, -764], "mean_distance_from_C_to_its_3_nearest_Si_Å": [1.762, 1.766, 1.769, 1.774, 1.78], "mean_distance_from_Bi_to_its_4_nearest_Si_Å": [2.654, 2.665, 2.677, 2.687, 2.696]}}, "uniaxial_stress_along_[1 1 0]_unless_another_is_named": {"strain_%": [-1.0, 0.0, 1.0], "stress_GPa": [-1.76, 0.0, 1.7], "volume_change_per_unit_strain": 0.59, "band_gap_eV": [1.027, 1.136, 1.048], "rise_of_the_valence_top_beyond_its_mean_slope_meV": [74, 0, 40], "what_spin–orbit_coupling_would_add_to_that_rise_meV": [-13, 0, -5], "charge_+1": {"direction": ["[1 -1 0]", null, "[1 0 1]"], "change_in_formation_energy_meV": [39, 0, -115], "the_same_at_the_conduction_band_meV": [-70, 0, -203], "mean_distance_from_C_to_its_3_nearest_Si_Å": [1.766, 1.769, 1.771], "mean_distance_from_Bi_to_its_4_nearest_Si_Å": [2.67, 2.677, 2.687]}}}, "run_times": ["r²SCAN relaxation and search for lower states of the perfect supercell, in the DFT code (256 atoms): 158 s on 16 vCPUs (AMD EPYC).", "r²SCAN relaxation, in the DFT code, 2 runs (257 atoms): 138 to 308 s each on 8 vCPUs (AMD EPYC 9755).", "HSE06 relaxation and search for lower states of the perfect supercell, in the DFT code (256 atoms): 30 s on one H200.", "HSE06 relaxation and search for lower states, in the DFT code (257 atoms): 60 s on one H100.", "HSE06 relaxations and searches for lower states under strain of the perfect supercell, in the DFT code, 3 runs (256 atoms): 59 to 105 s each on one H100.", "HSE06 relaxations and searches for lower states under strain of the perfect supercell, in the DFT code, 2 runs (256 atoms): 62 to 65 s each on one H200.", "HSE06 relaxations and searches for lower states under strain, in the DFT code (257 atoms): 286 s on one H100.", "DD-r²SCAN relaxation and search for lower states of the perfect supercell, in the DFT code (256 atoms): 47 s on one H200.", "DD-r²SCAN relaxation and search for lower states, in the DFT code (257 atoms): 56 s on one H100.", "r²SCAN relaxation and search for lower states, in the DFT code (257 atoms): 202 s on 16 vCPUs (Intel Xeon)."]}